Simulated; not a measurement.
{"formula": "Y4Si7", "space_group": "Pmm2", "property": "electric field gradients and quadrupole couplings", "method": {"name": "r²SCAN", "program": "dft", "known_error": "In our tests on 74 crystals, 83 quadrupole couplings of various elements lay typically 10% from the measured ones, and within 25% four times in five, though small ones can be far off."}, "notes": ["The gradients are for atoms at rest. Vzz is the tensor's principal value of largest size. A site's number counts its element's sites in the structure's order."], "caution": "Some of these results are doubtful; see the notes after them.", "values": {"sites": {"Y1": {"Vzz_1e21_V_per_m2": 4.18, "asymmetry": 0.75}, "Y2": {"Vzz_1e21_V_per_m2": 3.32, "asymmetry": 0.07}, "Y3": {"Vzz_1e21_V_per_m2": -0.75, "asymmetry": 0.56}, "Y4": {"Vzz_1e21_V_per_m2": 1.15, "asymmetry": 0.39}, "Si1": {"Vzz_1e21_V_per_m2": -1.81, "asymmetry": 0.43, "Vzz_axis": "along b"}, "Si2": {"Vzz_1e21_V_per_m2": -1.99, "asymmetry": 0.62, "Vzz_axis": "along a"}, "Si3": {"Vzz_1e21_V_per_m2": 1.98, "asymmetry": 0.79, "Vzz_axis": "along b"}, "Si4": {"Vzz_1e21_V_per_m2": -2.77, "asymmetry": 0.31, "Vzz_axis": "along b"}, "Si5": {"Vzz_1e21_V_per_m2": -3.17, "asymmetry": 0.42, "Vzz_axis": "along a"}, "Si6": {"Vzz_1e21_V_per_m2": 1.85, "asymmetry": 0.22, "Vzz_axis": "along a"}, "Si7": {"Vzz_1e21_V_per_m2": -2.94, "asymmetry": 0.14, "Vzz_axis": "along b"}}}, "structure": {"cell": {"a": 3.987, "b": 4.088, "c": 13.568}, "sites": [["Y", "1a", 0, 0, 0], ["Y", "1b", 0, 0.5, 0.2508], ["Y", "1c", 0.5, 0, 0.7536], ["Y", "1d", 0.5, 0.5, 0.4988], ["Si", "1a", 0, 0, 0.4146], ["Si", "1a", 0, 0, 0.5854], ["Si", "1b", 0, 0.5, 0.6673], ["Si", "1b", 0, 0.5, 0.8397], ["Si", "1c", 0.5, 0, 0.1579], ["Si", "1c", 0.5, 0, 0.3263], ["Si", "1d", 0.5, 0.5, 0.9368]], "relaxed_in": "r²SCAN", "starting_structure": "a guess, made by putting other elements into another crystal's structure, and relaxing or resizing it with learned potentials"}, "ground_state": {"method": "r²SCAN", "program": "dft", "energy_above_hull_meV_per_atom": 81, "magnetic_order": "none"}, "notes_on_the_results": {"notes": ["By Löwdin's projections, Si4's p orbital along the axis of Vzz holds 1.15 electrons, and the two across it 0.91 each on average; Si5's p orbital along the axis of Vzz holds 1.15 electrons, and the two across it 0.97 each on average; Si7's p orbital along the axis of Vzz holds 1.11 electrons, and the two across it 0.91 each on average. These counts move charge from anions to cations, so they compare only between sites with like neighbours, and to about 0.03 electron. In our tests such counts followed large changes of a gradient, but not always those of about 10%.", "At Y1, Y2, Y3 and Y4, a coarser mesh of k-points may change the gradient by up to a quarter, or by 0.04 × 10²¹ V/m² where it is small.", "The remaining notes are on the crystal's structure and ground state.", "Another structure of this formula, one built by analogy with a form of Tb₄Si₇, in space group C2/m, lies 12 meV per atom below the crystal."]}, "run_times": {"this_property": ["r²SCAN single point with electric field gradients (11 atoms, 864 k-points): 12 s on 16 vCPUs (AMD EPYC).", "r²SCAN single point with electric field gradients (11 atoms, 420 k-points): 16 s on 4 vCPUs (AMD EPYC).", "r²SCAN single point (11 atoms, 420 k-points): 25 s on 4 vCPUs (AMD EPYC).", "Together these used 5.9 vCPU-minutes."]}}